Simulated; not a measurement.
{"material": "P6/mmm TaB₂(0001) on C2/c Ta₂O₅(100)", "family": "metals on semiconductors and insulators", "design": {"substrate": "Ta2O5", "film": "TaB2", "fit": 1}, "method": "One abrupt interface between two stoichiometric slabs in vacuum, at 0 K, with the film strained to the substrate. Indices are on the axes of each space group's standard setting. Each crystal was relaxed beforehand in r²SCAN+rVV10 in VASP. The learned potential PET-MAD ranked its faces and endings, and with D3 chose the arrangement, and but for magnetic metals and some other magnets set the film's thinning and inner displacements and each slab's far face, which DFT holds as they are. r²SCAN+rVV10 in our DFT code (PAW, 480 eV, dipole correction) relaxed up to 6 Å on each side of the interface, and the same atoms of each slab alone, for up to three pairs of endings. The values are those of the pair with the highest work of separation less the cost of its two cuts, which is the potential's less what the bare slabs gain in DFT. Band edges are those of the unstrained bulk crystals in HSE06, plus any spin–orbit shift from r²SCAN in VASP, lined up by the atoms' potentials in each slab's middle, and followed to the interface along any field there.", "check_against_measurements": {"summary": "The barriers were compared with published measurements on 249 pairs, whatever face was measured and with a pair's two barriers related by its measured gap, and were 0.45 eV off for electrons and 0.53 for holes (root mean square), with the largest misses on wide gaps. Their differences between two substrates under one metal beat predicting none, though for electrons only narrowly without the gaps of over 5 eV, but those between two metals on one substrate didn't: they were 0.44 eV off against 0.38, though 70% of those measured at 0.2 eV or more had the right sign. The works were compared with those of 62 pairs, mostly from liquid drops on ceramics or glass and then raised by 28% (the median by which the solid metals' calculated surface energies exceed their liquids' measured surface tensions), and were 0.76 J/m² too high on average, most of all on nitrides, SiC and diamond, and their differences were worse than predicting none (1.04 against 0.54 J/m²). The dipole is unchecked. Where two metals' barriers were calculated to differ by 0.65 eV or more, the measured difference was typically a third of that, so a ranking of metals is the calculation's, and may not hold in real contacts. The 25 electron barriers that were calculated at 0.6 eV or less, with 1.5 eV or more for holes, were 0.5 eV too low on average. About a fifth of the library was added after this comparison: most of its magnets, ordered alloys and semimetals, every crystal of over 24 atoms, and those with Pr, Nd or a noble gas. Eleven electron barriers with those metals, seven of them Cr's, were then 0.77 eV off, or 0.43 without Cr on BN, which was 2.2 eV too low. Three more were stopped unfinished.", "properties": {"electron barrier": {"bar": "missed, with an error in a change of substrate of 0.63 eV, against a bar of 0.40 and 1.31 for predicting no change", "least_change_taken_as_resolved": "0.65 eV"}, "hole barrier": {"bar": "missed, with an error in a change of substrate of 0.80 eV, against a bar of 0.40 and 1.71 for predicting no change", "least_change_taken_as_resolved": "0.8 eV"}}, "failed": {"a barrier's change between two metals on one substrate": "an error of 0.44 eV, against a bar of 0.40 and 0.38 for predicting no change", "work of separation": "an error in a change of 1.04 J/m², against a bar of 0.45 and 0.54 for predicting no change"}}, "known_limit": "Against measurements of liquid metals on crystals with a gap, this method's works of separation did worse than predicting no change. They are those of ideal, clean faces, and can be many times the measured ones, above all on diamond, SiC and nitrides. Our DFT code often warns that a k-mesh, which is shifted off Γ, lacks the crystal's symmetry. For 107 bulk crystals with that warning, the HSE06 gaps were within 0.1 eV of VASP's. Its effect on the slabs is untested.", "warnings": ["This is the B form of Ta₂O₅, which is made under pressure, and not the form of usual films.", "Nothing tests how far the two crystals would react in time, or whether this interface could be grown. Other faces, endings or oxygen contents can give very different values."], "substrate": {"formula": "Ta2O5", "space_group": "C2/c", "lattice_lengths_A": [12.798, 4.838, 5.511], "face": "(100)", "cells_in_the_ending": 1, "outer_planes_before_relaxing": "O₂, Ta₂ at 0.8 Å, O₂ at 1.2 Å, O₂ at 2.5 Å", "on_the_relaxed_bare_face": "each element's outermost atom lies at a depth of 0.0 Å for O and 0.8 Å for Ta", "hse06_gap_eV": 4.69, "r2scan_rvv10_gap_without_spin_orbit_coupling_eV": 3.68, "spin_orbit_coupling_included": true, "bare_ionisation_energy_eV": 8.86, "bare_electron_affinity_eV": 4.18}, "film": {"formula": "TaB2", "space_group": "P6/mmm", "lattice_lengths_A": [3.082, 3.082, 3.31], "face": "(0001)", "cells_in_the_ending": 1, "outer_planes_before_relaxing": "Ta, B₂ at 1.7 Å", "on_the_relaxed_bare_face": "each element's outermost atom lies at a depth of 0.0 Å for Ta and 1.4 Å for B", "note": "The lattice lengths are the unstrained crystal's, and the bare levels the strained film's.", "bare_work_function_eV": 4.9}, "fit": "6 cells of TaB₂(0001) on 2 of Ta₂O₅(100), with [1-100] along [001], in 53.3 Å² and 156 atoms; the film is strained by +4.7% and +3.2% in the plane and −2.1% along its normal", "values": {"electron_barrier_eV": 0.73, "hole_barrier_eV": 3.95, "work_of_separation_J_per_m2": 2.67, "shortest_distance_across_A": 2.08, "interface_dipole_eV": -0.01}, "standard_errors": {}, "definitions": {"electron_barrier_eV": "The substrate's conduction edge less the Fermi level.", "hole_barrier_eV": "The Fermi level less the substrate's valence edge.", "work_of_separation_J_per_m2": "The energy to part the interface into two relaxed slabs, with the film still strained.", "shortest_distance_across_A": "The shortest distance between an atom of the substrate and one of the film.", "interface_dipole_eV": "How far joining raises the film's levels against the substrate's, from where a common vacuum level puts them."}, "search": ["the learned potential PET-MAD, with D3's dispersion, relaxed 32 placings of 2 pairs of endings, and has a work of separation of 2.60 J/m² for this one", "Ta₂O₅ ends, before relaxing and in one cell of its face, in O₂, Ta₂ at 0.8 Å, O₂ at 1.2 Å, O₂ at 2.5 Å", "TaB₂ ends, before relaxing and in one cell of its face, in Ta, B₂ at 1.7 Å"], "other_endings": [], "bonding": "shortest distance across 2.08 Å (Ta–O, the film's atom first); contacts within 1.17 times their covalent radii and 0.7 Å of both atoms' shortest: Ta–O 11.3 per nm² at 2.08–2.18 Å", "structure": {"cell_A": [[0.0, 5.511, 0.0], [-9.676, 0.0, 0.0], [0.0, 0.0, 44.8]], "symbols": "O O Ta Ta O O O O O O Ta Ta O O O O Ta Ta O O O O O O Ta Ta O O O O Ta Ta O O O O O O Ta Ta O O O O Ta Ta O O O O O O Ta Ta O O O O Ta Ta O O O O O O Ta Ta O O O O Ta Ta O O O O O O Ta Ta O O B B Ta B B Ta B B Ta B B Ta B B Ta B B Ta B B Ta B B Ta B B Ta B B Ta B B Ta B B Ta B B Ta B B Ta B B Ta B B Ta B B Ta B B Ta B B Ta B B Ta B B Ta B B Ta B B Ta B B Ta", "substrate_atoms": 84, "positions_from_the_learned_potential_A": [[-4.7, 5.14, 7.1], [-0.15, 2.39, 7.1], [-3.76, 3.65, 7.91], [-1.08, 0.89, 7.91], [-2.57, 2.12, 7.91], [-2.28, 4.88, 7.91], [-0.5, 0.99, 9.7], [-4.35, 3.74, 9.7], [-2.14, 2.86, 11.04], [-2.7, 0.11, 11.04], [-1.19, 1.34, 11.43], [-3.64, 4.09, 11.43], [-0.35, 5.05, 12.25], [-4.49, 2.29, 12.25], [-2.07, 1.22, 13.35], [-2.77, 3.98, 13.35], [-1.23, 4.94, 14.17], [-3.61, 2.19, 14.17], [-0.27, 3.41, 14.56], [-4.56, 0.66, 14.56], [-2.88, 2.55, 15.9], [-1.96, 5.3, 15.9], [-4.56, 4.44, 17.25], [-0.27, 1.68, 17.25], [-3.61, 2.91, 17.63], [-1.23, 0.15, 17.63], [-2.77, 1.12, 18.45], [-2.07, 3.88, 18.45], [-4.49, 2.79, 19.59], [-0.36, 0.06, 19.56], [-3.63, 0.99, 20.35], [-1.18, 3.75, 20.35], [-2.7, 4.97, 20.76], [-2.12, 2.22, 20.74], [-0.44, 4.27, 22.08], [-4.27, 1.24, 22.16], [-2.29, 0.31, 24.37], [-2.58, 3.14, 23.2], [-1.2, 4.26, 23.83], [-3.59, 1.7, 23.88], [-0.33, 2.69, 24.52], [-4.97, 0.33, 24.64], [-9.54, 5.14, 7.1], [-4.99, 2.39, 7.1], [-8.6, 3.65, 7.91], [-5.92, 0.89, 7.91], [-7.41, 2.12, 7.91], [-7.12, 4.88, 7.91], [-5.33, 0.99, 9.7], [-9.18, 3.74, 9.7], [-6.98, 2.86, 11.04], [-7.54, 0.11, 11.04], [-6.03, 1.34, 11.43], [-8.48, 4.09, 11.43], [-5.19, 5.05, 12.25], [-9.33, 2.29, 12.25], [-6.91, 1.22, 13.35], [-7.6, 3.98, 13.35], [-6.07, 4.94, 14.17], [-8.44, 2.19, 14.17], [-5.11, 3.41, 14.56], [-9.4, 0.66, 14.56], [-7.72, 2.55, 15.9], [-6.8, 5.3, 15.9], [-9.4, 4.44, 17.25], [-5.11, 1.68, 17.25], [-8.44, 2.91, 17.63], [-6.07, 0.15, 17.63], [-7.6, 1.12, 18.45], [-6.91, 3.88, 18.45], [-9.32, 2.81, 19.56], [-5.19, 0.04, 19.59], [-8.49, 1.0, 20.35], [-6.05, 3.74, 20.34], [-7.56, 4.98, 20.74], [-6.98, 2.22, 20.77], [-5.39, 3.98, 22.15], [-9.23, 1.5, 22.08], [-7.06, 0.4, 23.2], [-7.34, 3.06, 24.37], [-6.06, 4.46, 23.86], [-8.45, 1.51, 23.84], [-4.67, 3.09, 24.65], [-9.31, 5.44, 24.52], [-5.61, 2.04, 37.7], [-7.22, 1.11, 37.7], [-5.61, 0.19, 36.13], [-5.61, 2.03, 34.53], [-7.22, 1.11, 34.53], [-5.61, 0.2, 32.93], [-5.61, 2.04, 31.31], [-7.22, 1.11, 31.31], [-5.6, 0.21, 29.69], [-5.62, 2.06, 28.05], [-7.23, 1.11, 28.08], [-5.61, 0.21, 26.59], [-8.83, 2.04, 37.7], [-0.77, 1.11, 37.7], [-8.83, 0.19, 36.13], [-8.83, 2.03, 34.53], [-0.77, 1.11, 34.53], [-8.83, 0.2, 32.93], [-8.83, 2.04, 31.31], [-0.77, 1.11, 31.31], [-8.84, 0.18, 29.69], [-8.83, 2.01, 28.06], [-0.77, 1.09, 28.06], [-8.83, 0.16, 26.54], [-7.22, 4.79, 37.7], [-8.83, 3.86, 37.7], [-7.22, 2.95, 36.13], [-7.22, 4.79, 34.53], [-8.83, 3.87, 34.53], [-7.22, 2.95, 32.93], [-7.22, 4.79, 31.31], [-8.83, 3.87, 31.31], [-7.22, 2.95, 29.69], [-7.23, 4.79, 28.09], [-8.83, 3.84, 28.06], [-7.24, 2.96, 26.53], [-2.38, 2.04, 37.7], [-4.0, 1.11, 37.7], [-2.38, 0.19, 36.13], [-2.38, 2.03, 34.53], [-4.0, 1.11, 34.53], [-2.38, 0.2, 32.93], [-2.38, 2.04, 31.31], [-4.0, 1.11, 31.31], [-2.38, 0.19, 29.69], [-2.37, 2.03, 28.09], [-3.98, 1.13, 28.07], [-2.37, 0.21, 26.53], [-0.77, 4.79, 37.7], [-2.38, 3.86, 37.7], [-0.77, 2.95, 36.13], [-0.77, 4.79, 34.53], [-2.38, 3.87, 34.53], [-0.77, 2.95, 32.93], [-0.77, 4.79, 31.31], [-2.38, 3.87, 31.31], [-0.76, 2.94, 29.69], [-0.78, 4.77, 28.06], [-2.38, 3.87, 28.08], [-0.77, 2.92, 26.54], [-3.99, 4.79, 37.7], [-5.61, 3.86, 37.7], [-4.0, 2.95, 36.13], [-4.0, 4.79, 34.53], [-5.61, 3.87, 34.53], [-4.0, 2.95, 32.93], [-4.0, 4.79, 31.31], [-5.61, 3.87, 31.31], [-4.0, 2.96, 29.69], [-3.98, 4.82, 28.06], [-5.63, 3.89, 28.07], [-3.99, 2.97, 26.59]], "relaxed_positions_A": [[-4.7, 5.14, 7.1], [-0.15, 2.39, 7.1], [-3.76, 3.65, 7.91], [-1.08, 0.89, 7.91], [-2.57, 2.12, 7.91], [-2.28, 4.88, 7.91], [-0.5, 0.99, 9.7], [-4.35, 3.74, 9.7], [-2.14, 2.86, 11.04], [-2.7, 0.11, 11.04], [-1.19, 1.34, 11.43], [-3.64, 4.09, 11.43], [-0.35, 5.05, 12.25], [-4.49, 2.29, 12.25], [-2.07, 1.22, 13.35], [-2.77, 3.98, 13.35], [-1.23, 4.94, 14.17], [-3.61, 2.19, 14.17], [-0.27, 3.41, 14.56], [-4.56, 0.66, 14.56], [-2.88, 2.55, 15.9], [-1.96, 5.3, 15.9], [-4.56, 4.44, 17.25], [-0.27, 1.68, 17.25], [-3.61, 2.91, 17.63], [-1.23, 0.15, 17.63], [-2.77, 1.12, 18.45], [-2.07, 3.88, 18.45], [-4.49, 2.8, 19.57], [-0.35, 0.06, 19.55], [-3.63, 1.01, 20.36], [-1.17, 3.78, 20.38], [-2.69, 4.99, 20.75], [-2.12, 2.23, 20.73], [-0.43, 4.27, 22.08], [-4.29, 1.24, 22.15], [-2.3, 0.33, 24.35], [-2.58, 3.17, 23.17], [-1.2, 4.29, 23.87], [-3.58, 1.73, 23.85], [-0.34, 2.69, 24.48], [-4.96, 0.32, 24.62], [-9.54, 5.14, 7.1], [-4.99, 2.39, 7.1], [-8.6, 3.65, 7.91], [-5.92, 0.89, 7.91], [-7.41, 2.12, 7.91], [-7.12, 4.88, 7.91], [-5.33, 0.99, 9.7], [-9.18, 3.74, 9.7], [-6.98, 2.86, 11.04], [-7.54, 0.11, 11.04], [-6.03, 1.34, 11.43], [-8.48, 4.09, 11.43], [-5.19, 5.05, 12.25], [-9.33, 2.29, 12.25], [-6.91, 1.22, 13.35], [-7.6, 3.98, 13.35], [-6.07, 4.94, 14.17], [-8.44, 2.19, 14.17], [-5.11, 3.41, 14.56], [-9.4, 0.66, 14.56], [-7.72, 2.55, 15.9], [-6.8, 5.3, 15.9], [-9.4, 4.44, 17.25], [-5.11, 1.68, 17.25], [-8.44, 2.91, 17.63], [-6.07, 0.15, 17.63], [-7.6, 1.12, 18.45], [-6.91, 3.88, 18.45], [-9.32, 2.82, 19.55], [-5.19, 0.05, 19.57], [-8.51, 1.02, 20.38], [-6.04, 3.77, 20.36], [-7.55, 4.99, 20.73], [-6.98, 2.24, 20.75], [-5.37, 4.0, 22.14], [-9.23, 1.51, 22.09], [-7.07, 0.42, 23.17], [-7.34, 3.08, 24.35], [-6.07, 4.49, 23.85], [-8.44, 1.53, 23.87], [-4.69, 3.08, 24.62], [-9.3, 5.44, 24.48], [-5.62, 2.04, 37.65], [-7.24, 1.12, 37.65], [-5.63, 0.2, 36.08], [-5.63, 2.04, 34.48], [-7.24, 1.12, 34.48], [-5.63, 0.2, 32.88], [-5.63, 2.04, 31.26], [-7.24, 1.12, 31.26], [-5.61, 0.21, 29.66], [-5.65, 2.06, 28.0], [-7.24, 1.13, 28.03], [-5.62, 0.2, 26.58], [-8.85, 2.04, 37.65], [-0.79, 1.12, 37.65], [-8.85, 0.2, 36.08], [-8.85, 2.04, 34.48], [-0.79, 1.12, 34.48], [-8.85, 0.2, 32.88], [-8.85, 2.04, 31.26], [-0.79, 1.12, 31.26], [-8.87, 0.2, 29.66], [-8.84, 2.03, 28.02], [-0.8, 1.11, 28.0], [-8.85, 0.2, 26.53], [-7.24, 4.8, 37.65], [-8.85, 3.87, 37.65], [-7.24, 2.96, 36.08], [-7.24, 4.8, 34.48], [-8.85, 3.88, 34.48], [-7.24, 2.96, 32.88], [-7.24, 4.8, 31.26], [-8.85, 3.88, 31.26], [-7.24, 2.96, 29.66], [-7.26, 4.8, 28.04], [-8.84, 3.86, 28.0], [-7.26, 2.97, 26.53], [-2.4, 2.04, 37.65], [-4.01, 1.12, 37.65], [-2.4, 0.2, 36.08], [-2.4, 2.04, 34.48], [-4.01, 1.12, 34.48], [-2.4, 0.2, 32.88], [-2.4, 2.04, 31.26], [-4.01, 1.12, 31.26], [-2.4, 0.21, 29.66], [-2.38, 2.04, 28.03], [-3.99, 1.13, 28.03], [-2.38, 0.22, 26.53], [-0.79, 4.8, 37.65], [-2.4, 3.87, 37.65], [-0.79, 2.96, 36.08], [-0.79, 4.8, 34.48], [-2.4, 3.88, 34.48], [-0.79, 2.96, 32.88], [-0.79, 4.8, 31.26], [-2.4, 3.88, 31.26], [-0.77, 2.96, 29.66], [-0.8, 4.78, 28.02], [-2.4, 3.88, 28.03], [-0.79, 2.95, 26.53], [-4.01, 4.8, 37.65], [-5.63, 3.87, 37.65], [-4.01, 2.96, 36.08], [-4.01, 4.8, 34.48], [-5.63, 3.88, 34.48], [-4.01, 2.96, 32.88], [-4.01, 4.8, 31.26], [-5.63, 3.88, 31.26], [-4.03, 2.96, 29.66], [-3.99, 4.81, 28.0], [-5.65, 3.89, 28.03], [-4.02, 2.96, 26.58]], "largest_force_eV_per_A": 0.056}, "run_times": ["structure search with the learned potential PET-MAD and D3 (156 atoms): 384 s on 16 vCPUs (AMD EPYC).", "r²SCAN+rVV10 potentials and edges of a bulk crystal in our DFT code (14 atoms): 9 s on 16 vCPUs (Intel Xeon).", "HSE06 band edges of a bulk crystal in our DFT code (14 atoms): 10 s on 16 vCPUs (AMD EPYC).", "r²SCAN+rVV10 relaxation of a slab in our DFT code, 3 runs (72 to 156 atoms): 56 to 872 s each on 16 vCPUs (Intel Xeon).", "r²SCAN+rVV10 single point of a slab in our DFT code, 3 runs (72 to 156 atoms): 51 to 257 s each on 16 vCPUs (AMD EPYC, Intel Xeon)."]}